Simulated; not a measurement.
{"formula": "AgZnIn", "space_group": "P3m1", "property": "Bader charges", "method": {"name": "r²SCAN, with Bader's analysis of the density", "program": "our DFT code", "known_error": "In our tests on over 100 crystals, our DFT code's and VASP's mean charges of an element differed by 0.01 e in the median, and by about 0.3 e at most, in perchlorates, where our DFT code's match a calculation with all the electrons."}, "notes": ["A Bader charge is not an oxidation state: in a salt it's usually smaller, and in an alloy it also counts how the atoms share the space.", "Our own script averages the atoms' charges, and gives any maximum of the density on a bond between two like atoms of a non-metal or metalloid to those atoms.", "Electrons between the atoms, as in an electride, count as an atom's unless the density has a maximum there."], "structure": {"cell": {"a": 3.131, "c": 6.725}, "sites": [["Ag", "1a", 0, 0, 0], ["Zn", "1b", "1/3", "2/3", 0.2996], ["In", "1c", "2/3", "1/3", 0.6448]], "relaxed_in": "r²SCAN", "starting_structure": "a guess, made by putting other elements into a known structure and scaling its cell"}, "values": {"mean_charges_e": {"Ag": -0.21, "Zn": 0.12, "In": 0.09}, "mean_basin_volumes_Å3": {"Ag": 19.6, "Zn": 16.3, "In": 21.2}}, "ground_state": {"method": "r²SCAN", "program": "our DFT code", "energy_above_hull_meV_per_atom": 127, "magnetic_order": "none"}, "run_times": {"this_property": ["Our DFT code, r²SCAN single point with Bader charges (3 atoms, 4,410 k-points): 34 s on 4 vCPUs (Intel Xeon)."]}}